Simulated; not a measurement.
{"series": "The size of Ca on a site of Ga in crystals with a gap, at the charge +1", "what_changes": "the host", "about": "These values are gathered from the members' own records, and the series may have further members that aren't given here. A pair of members is compared in the methods that have both. The methods disagree on it if two put it in opposite orders, each by more than any stated margin, and it's otherwise too close to tell if one is within that margin. Signs are counted likewise. A percentage is null where the mean size is within the margin. Agreement between methods doesn't show that they're right.", "quantities": [{"quantity": "the relaxation volume with the Fermi level tied to the conduction band's edge, in Å³", "methods_and_checks": ["Plane-wave PAW DFT, from supercells' stresses, with each method on its own lattice. Against measurements, and as a share of their mean size, HSE06 missed the volumes of 12 dopants in Si, Ge, GaAs and diamond by 20% on average, the pressure shifts of 16 levels in Si, Ge, GaAs and InP by 19%, and the traceless dipoles of 6 defects in Si and diamond by 26%, with every clear sign right. Most of those levels' shifts are largely the band's own. No other host was checked, and so no oxide or nitride."], "members": [{"member": "wurtzite GaN", "HSE06": 18.4, "DD-r²SCAN": 18.2, "HSEsol": 17.4}, {"member": "β-Ga2O3"}]}]}